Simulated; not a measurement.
{"formula": "La3MgGaSe7", "space_group": "P6_3", "property": "effective masses", "method": {"name": "r²SCAN+rVV10 without spin–orbit coupling or phonons, as the bare bands' conductivity masses, averaged over each edge's carriers at 300 K", "program": "The DFT code and BoltzTraP2 26.3.1", "known_error": "In our tests against HSE06 with spin–orbit coupling, r²SCAN's mean masses were 8% off for the electrons of 12 semiconductors and 13% off for the holes of nine, which were mostly too light."}, "notes": ["A carrier's mass is the harmonic mean over directions.", "The distance to the next band is the least at one k-point, among the states within 0.1 eV of the edge.", "Coordinates of k are in the reciprocal axes of the conventional cell.", "The remaining notes are on the crystal's structure and ground state.", "The gap in r²SCAN+rVV10 is typically 20 to 30% too narrow, by our tests."], "caution": "Some of these results are doubtful; see the notes after them.", "structure": {"cell": {"a": 10.57, "c": 6.396}, "sites": [["La", "6c", 0.1498, 0.3763, 0], ["Mg", "2a", 0, 0, 0.2074], ["Ga", "2b", "1/3", "2/3", 0.5859], ["Se", "2b", "1/3", "2/3", 0.2154], ["Se", "6c", 0.092, 0.5717, 0.7295], ["Se", "6c", 0.0978, 0.241, 0.4498]], "relaxed_in": "r²SCAN+rVV10", "starting_structure": "a guess, made by putting other elements into another crystal's structure, and relaxing or resizing it with learned potentials"}, "values": {"electron_mass_mₑ": 1.4, "electron_masses_by_direction_mₑ": {"in the ab plane": 3.4, "along c": 0.66}, "electron_density_of_states_mass_mₑ": 3.6, "effective_density_of_conduction_states_at_300_K_per_cm3": 1.7e+20, "conduction_bottom_at": "near k = (0, 0, 0.33)", "distance_to_the_next_conduction_band_eV": 0.0, "hole_mass_mₑ": 0.77, "hole_masses_by_direction_mₑ": {"in the ab plane": 1.6, "along c": 0.38}, "hole_density_of_states_mass_mₑ": 0.94, "effective_density_of_valence_states_at_300_K_per_cm3": 2.3e+19, "valence_top_at": "Γ", "distance_to_the_next_valence_band_eV": 0.03}, "ground_state": {"method": "r²SCAN+rVV10", "program": "dft", "energy_above_hull_meV_per_atom": 0, "magnetic_order": "none"}, "notes_on_the_results": {"notes": ["HSE06 puts the conduction bottom at K, so the electrons' masses may differ from these."]}, "run_times": {"this_property": ["r²SCAN+rVV10 single point with band energies, 6 runs (24 atoms, 36 k-points): from 11 s (bands at 16 k-points) to 4.3 min (bands at 320 k-points) on 16 vCPUs (AMD EPYC), summing to 16 min.", "r²SCAN+rVV10 single point with band energies (24 atoms, 36 k-points, bands at 1 k-point): 30 s on 4 vCPUs (AMD EPYC).", "BoltzTraP2, band interpolation and Boltzmann transport (24 atoms, 9 bands, 592 irreducible k-points): 17 s on 4 vCPUs (AMD EPYC).", "Together these used 4.3 vCPU-hours."]}}